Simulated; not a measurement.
{"reaction": "C6H5NH2 + SiCl(OSiH3)3 → HCl + Si(OSiH3)3(NHC6H5)", "site": "SiCl(OSiH3)3 stands for a chloride. The surface is silica.", "what": "Exchange. It breaks H–N and Si–Cl, and makes H–Cl and Si–N.", "about": "In area-selective deposition, unwanted growth often starts at a few sites or flaws of the surface that should stay bare. This is one first reaction at such a site, of a precursor, a fragment of one, an inhibitor, a co-reactant or a by-product. The second reactant is a small molecule that stands for one site of a surface, and its other groups only cap the bonds that would go on into the solid. It's free in the gas, so it lacks the solid's stiffness, crowding and neighbouring sites, and a cap that bends round and binds can set a value or a trend. Each molecule is taken as a monomer, though some dimerise, as many of Al's do. The entropies and rates are those of two free molecules, so they don't give a chance of sticking to a surface. The reaction was listed by rule, so the same pair may react faster in another way, and its molecules may never have been made. A complex may be held by a cap, and needn't be the lowest. Formulas show which atoms were joined at the start, and no multiple bonds.", "method": {"program": "PySCF 2.15.1, in Gaussian basis sets with density fitting. Elements beyond Kr have scalar-relativistic core potentials, and lighter ones no relativity.", "search": "The learned potential OrbMol-v2 searched each molecule's shapes, conformers and spins. It sought the path from random guesses with the bonds half made, and by drawing the free molecules together, and followed each saddle down on both sides. Isomers of one complex are taken to interconvert freely.", "structures": "The lowest few forms of each molecule and the lowest path's saddles were relaxed in ωB97X-D3(BJ), in def2-TZVP with def2-SVP on C and H. So were that path's intermediates, and the reactants' complex and the deepest one where the potential binds them by over 34 kJ/mol, in one whole spin. That functional also gave the harmonic vibrations (by finite differences), the dipoles, the Mayer bond orders and the Hirshfeld charges, whose free atoms are spherical, spin-restricted Hartree–Fock ones.", "energies": "Single points on those structures in def2-TZVPD, with no counterpoise correction. ωB97M-V is the main method, and each molecule has the spin that is lowest in it. Open shells are unrestricted, and so is a singlet saddle, pair's complex or molecule with a partly filled d shell, where ωB97X-D3(BJ) finds that lower. Those states were tested for stability only in that functional, from which the others start. The d⁰ molecules of Cr, Ru and Os were tested too, unless a doubt says otherwise, but are taken as open shells only where all four functionals prefer that by 8 kJ/mol or more, since exact exchange favours it. Other singlet molecules are restricted and untested. r²SCAN has no exact exchange, and usually puts barriers too low. Spin–orbit coupling is left out, but for the levels of free O, OH and halogen atoms, which are from separate first-order PBE0 runs in our DFT code.", "thermal_terms": "Ideal gases at 1 bar, of rigid rotors with unscaled harmonic vibrations, each in one conformer. The entropy of modes under about 100 cm⁻¹ is damped by Grimme's formula. All the methods share these terms.", "rates": "Transition-state theory from the free reactants over each saddle, with Eckart's tunnelling. That is in series with their meeting, as hard spheres 5 Å across, and with the products' parting, by detailed balance with such a meeting (or for a single product, with its falling apart at kT/h). They're forward rates, in the limit of high pressure, with any complex in a steady state. An error of 10 kJ/mol changes one eightfold at 300 °C. The shared entropies' error can be tenfold too, and isn't in the spread."}, "known_errors": ["Against measurements on small molecules, ωB97M-V missed three of our five marks. Its reaction enthalpies are off by 7 kJ/mol on average (8%) in 27 cases with no transition metal, which passed, and by 20 (24%) in 14 with one, which missed. Its 16 rates of abstraction are off threefold on average, which passed. Its 12 other rates are off twentyfold, and their changes between like cases by 106%, which missed. The worst are its only two of transition metals: Ti(NMe2)4 with NH3 is ten million times too slow, for no known reason, and Fe(CO)4 with H2, which changes spin, 20,000 times too fast. Its 20 activation energies are off by 7 kJ/mol (42%), which missed. In that order CCSD(T), which lacks that Ti case, is off by 6%, 16%, elevenfold, eightfold and 21%. Four more cases have no calculated rate. Nearly all the rates are of silanes and germanes, and none is of Mo, W, Ru, Rh or Ir, nor of an exchange between centres, a silylation, an addition to an oxo or a transfer of O.", "In 47 random cases with a rate, most of them small, a separate search from other random starts gave one over ten times higher in 1 (2%), by 300,000 times, and over ten times lower in 2.", "DFT refines only the potential's lowest saddle for a stage, unless that fails. ", "No site's model was checked against a measurement on a surface. So a small difference between two sites may be chance."], "molecules": {"C6H5NH2": {"spin": "singlet", "reacting_bonds": ["H–N 1.01 Å, order 0.98"], "dipole_D": 1.51, "symmetry_number": 1}, "SiCl(OSiH3)3": {"spin": "singlet", "reacting_bonds": ["Si–Cl 2.06 Å, order 1.12"], "charges_e": ["Si +0.57"], "dipole_D": 0.12, "symmetry_number": 3}, "HCl": {"spin": "singlet", "reacting_bonds": ["H–Cl 1.28 Å, order 0.99"], "dipole_D": 1.26, "symmetry_number": 1}, "Si(OSiH3)3(NHC6H5)": {"spin": "singlet", "reacting_bonds": ["Si–N 1.71 Å, order 1.18"], "charges_e": ["Si +0.59"], "dipole_D": 1.38, "symmetry_number": 1}}, "reaction_enthalpy_at_298_K_kJ_mol": {"ωB97M-V": 20.3, "PW6B95-D3(BJ)": 19.6, "PBE0-D3(BJ)": 22.6, "r²SCAN-D4": 24.1, "range": "4.5 kJ/mol, 21% of their mean size", "signs": "agree"}, "of_which_zero_point_kJ_mol": -9.7, "reaction_entropy_at_298_K_J_mol_K": -46.1, "ωB97M-V_reaction_free_energy_at_1_bar_kJ_mol": {"100 °C": 37.7, "200 °C": 42.4, "300 °C": 46.9, "400 °C": 51.4}, "paths": [{"whole_spin": "singlet", "tries": 248, "path": "The lowest found. A lower one may exist.", "stages": [{"saddle_between": "the reactants' complex and an intermediate that of the reacting bonds has only the old H–N and the new Si–N, by descents on the potential, whose saddle is like this one", "imaginary_mode_cm-1": "41i", "enthalpy_over_the_free_reactants_at_298_K_kJ_mol": {"ωB97M-V": 33.4, "PW6B95-D3(BJ)": 35.2, "PBE0-D3(BJ)": 34.6, "r²SCAN-D4": 39.8, "range": "6.4 kJ/mol, 18% of their mean size", "signs": "agree"}, "of_which_zero_point_kJ_mol": 13.1, "entropy_at_298_K_J_mol_K": -232.0, "parting": ["H–N 1.02 Å, order 0.92", "Si–Cl 2.28 Å, order 0.76"], "forming": ["H–Cl 2.43 Å, order 0.03", "Si–N 1.98 Å, order 0.69"], "charge_on_the_first_reactants_atoms_e": 0.37, "structure_Å": "N 0.00 0.00 0.00; H -0.75 0.69 -0.04; H -0.06 -0.52 0.87; C -0.09 -0.89 -1.15; C 0.54 -2.13 -1.11; H 1.07 -2.45 -0.21; C 0.49 -2.96 -2.24; H 0.98 -3.93 -2.21; C -0.18 -2.54 -3.39; H -0.21 -3.18 -4.27; C -0.80 -1.29 -3.42; H -1.32 -0.95 -4.32; C -0.76 -0.46 -2.30; H -1.23 0.53 -2.32; Si 4.66 0.52 -0.31; H 4.69 -0.94 -0.60; H 5.14 0.78 1.07; H 5.56 1.22 -1.26; O 3.16 1.15 -0.57; Si 1.64 1.10 0.06; Cl 2.31 -0.59 1.43; O 0.94 1.86 -1.26; Si 1.65 2.32 -2.67; H 0.56 2.84 -3.54; H 2.30 1.18 -3.36; H 2.65 3.41 -2.46; O 1.29 2.13 1.26; Si 1.81 2.33 2.81; H 3.28 2.14 2.91; H 1.11 1.39 3.72; H 1.47 3.72 3.20"}, {"saddle_between": "an intermediate that of the reacting bonds has only the old H–N and the new Si–N and the products' complex, by descents on the potential, whose saddle is like this one", "imaginary_mode_cm-1": "503i", "enthalpy_over_the_free_reactants_at_298_K_kJ_mol": {"ωB97M-V": 2.3, "PW6B95-D3(BJ)": 2.9, "PBE0-D3(BJ)": -4.0, "r²SCAN-D4": -2.0, "range": "6.9 kJ/mol, of values near zero", "signs": "differ"}, "of_which_zero_point_kJ_mol": -5.3, "entropy_at_298_K_J_mol_K": -216.2, "parting": ["H–N 1.34 Å, order 0.33", "Si–Cl 3.47 Å, order 0.09"], "forming": ["H–Cl 1.50 Å, order 0.66", "Si–N 1.78 Å, order 0.97"], "charge_on_the_first_reactants_atoms_e": 0.23, "structure_Å": "N 0.00 0.00 0.00; H -0.25 1.32 -0.07; H -0.53 -0.35 0.80; C -0.34 -0.73 -1.20; C -0.74 -2.06 -1.13; H -0.83 -2.55 -0.15; C -1.01 -2.77 -2.30; H -1.32 -3.82 -2.24; C -0.88 -2.15 -3.54; H -1.08 -2.70 -4.46; C -0.48 -0.81 -3.60; H -0.38 -0.31 -4.57; C -0.22 -0.09 -2.44; H 0.08 0.96 -2.48; Si 2.74 -2.57 -0.84; H 4.21 -2.76 -0.76; H 2.36 -2.07 -2.18; H 2.06 -3.86 -0.57; O 2.28 -1.50 0.33; Si 1.75 0.03 0.35; Cl -0.26 2.82 -0.07; O 2.46 0.87 -0.81; Si 2.85 2.33 -1.47; H 1.87 2.69 -2.52; H 4.19 2.15 -2.09; H 2.93 3.37 -0.42; O 1.89 0.64 1.83; Si 1.69 1.96 2.80; H 0.26 2.12 3.13; H 2.23 3.17 2.14; H 2.46 1.68 4.04"}], "lowest_complexes_found": [{"what": "the reactants' complex", "enthalpy_over_the_free_reactants_at_298_K_kJ_mol": {"ωB97M-V": -29.8, "PW6B95-D3(BJ)": -32.0, "PBE0-D3(BJ)": -28.6, "r²SCAN-D4": -25.1, "range": "6.9 kJ/mol, 24% of their mean size", "signs": "agree"}, "entropy_at_298_K_J_mol_K": -189.4, "parting": ["H–N 1.01 Å, order 0.96", "Si–Cl 2.05 Å, order 1.14"], "forming": ["H–Cl 2.73 Å, order 0.03", "Si–N 3.46 Å, order 0.00"], "charge_on_the_first_reactants_atoms_e": 0.1}, {"what": "an intermediate that of the reacting bonds has only the old H–N and the new Si–N", "enthalpy_over_the_free_reactants_at_298_K_kJ_mol": {"ωB97M-V": 9.6, "PW6B95-D3(BJ)": 11.6, "PBE0-D3(BJ)": 8.4, "r²SCAN-D4": 13.3, "range": "4.9 kJ/mol, 46% of their mean size", "signs": "agree"}, "entropy_at_298_K_J_mol_K": -218.8, "parting": ["H–N 1.10 Å, order 0.69", "Si–Cl 3.30 Å, order 0.14"], "forming": ["H–Cl 1.80 Å, order 0.38", "Si–N 1.83 Å, order 0.88"], "charge_on_the_first_reactants_atoms_e": 0.35}]}], "rates": {"°C": [100, 200, 300, 400], "log10_rate_constant_cm3_per_molecule_and_s": {"ωB97M-V": [-23.1, -21.9, -21.0, -20.4], "PW6B95-D3(BJ)": [-23.4, -22.1, -21.2, -20.5], "PBE0-D3(BJ)": [-23.3, -22.0, -21.1, -20.5], "r²SCAN-D4": [-24.0, -22.6, -21.6, -20.9], "range": [0.9, 0.7, 0.6, 0.5]}, "ωB97M-V_log10_chance_per_collision": [-13.6, -12.4, -11.6, -11.0], "ωB97M-V_limited_at_300_°C_by": "a saddle", "ωB97M-V_tunnelling_factor_at_the_highest_saddle": [1.0, 1.0, 1.0, 1.0]}, "run_times": ["search over shapes, conformers and spins, with the learned potential OrbMol-v2, 3 runs (2 to 17 atoms): 10 to 50 s each on 4 vCPUs (AMD EPYC, Intel Xeon).", "ωB97X-D3(BJ) relaxations and vibrations, and single points in four functionals, in PySCF, 2 runs (2 to 14 atoms): 8 to 452 s each on 4 vCPUs (AMD EPYC).", "ωB97X-D3(BJ) relaxations and vibrations, and single points in four functionals, in PySCF (17 atoms): 846 s on 16 vCPUs (AMD EPYC).", "search over shapes, conformers and spins, with the learned potential OrbMol-v2 (29 atoms): 130 s on 16 vCPUs (Intel Xeon).", "ωB97X-D3(BJ) relaxations and vibrations, and single points in four functionals, in PySCF (29 atoms): 2,360 s on 32 vCPUs (AMD EPYC).", "search for a reaction's path, with the learned potential OrbMol-v2, 2 runs (31 atoms): 1,216 to 2,345 s each on 16 vCPUs (AMD EPYC, Intel Xeon).", "ωB97X-D3(BJ) saddle search and vibrations, and single points in four functionals, in PySCF, 2 runs (31 atoms): 2,627 to 3,218 s each on 32 vCPUs (AMD EPYC, Intel Xeon).", "ωB97X-D3(BJ) relaxation of a complex, its vibrations, and single points in four functionals, in PySCF, 2 runs (31 atoms): 4,361 to 4,431 s each on 32 vCPUs (AMD EPYC)."]}